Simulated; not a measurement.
{"formula": "YAu2Si", "space_group": "Pnma", "property": "plasma frequency and Fermi velocity", "method": {"name": "r²SCAN", "program": "The DFT code and BoltzTraP2 26.3.1", "known_error": "In our tests on 28 metals, its plasma frequencies missed the measured ones by 13% in the median and were mostly too high, most of all in the magnets Fe and FeSn, at 1.7 and 2.6 times the measured."}, "notes": ["BoltzTraP2 interpolated the bands from 825 irreducible k-points. The sums over the Fermi surface are at 300 K, without spin–orbit coupling. The plasma frequency is Drude's, unscreened. All electrons are taken to have one mean free path λ, which isn't calculated. Correlations that make electrons heavier are left out."], "caution": "The crystal's structure or ground state is in some doubt; see the notes after the results.", "values": {"plasma_frequency_eV": 3.58, "rms_fermi_velocity_1e5_m_per_s": 5.62, "resistivity_times_mean_free_path_1e-16_ohm_m2": 22.3, "lowest_plasma_frequency_eV": 2.94, "highest_plasma_frequency_eV": 4.56, "resistivity_times_mean_free_path_along_best_axis_1e-16_ohm_m2": 13.2, "resistivity_times_mean_free_path_along_worst_axis_1e-16_ohm_m2": 34.6}, "structure": {"cell": {"a": 6.782, "b": 4.393, "c": 10.214}, "sites": [["Y", "4c", 0.2352, 0.25, 0.1616], ["Au", "4c", 0.3041, 0.25, 0.4561], ["Au", "4c", 0.4585, 0.25, 0.877], ["Si", "4c", 0.0807, 0.25, 0.855]], "relaxed_in": "r²SCAN", "starting_structure": "a guess, made by putting other elements into another crystal's structure, and relaxing or resizing it with learned potentials"}, "ground_state": {"method": "r²SCAN", "program": "dft", "energy_above_hull_meV_per_atom": 0, "magnetic_order": "none"}, "notes_on_the_results": {"notes": ["The plasma frequency is 4.56 eV along b, 3.01 along c and 2.94 along a, with a root mean square of 3.58. On their own k-mesh, these sums have 0.30 states per eV and atom at the Fermi level.", "The resistivity times λ is 13.2 × 10⁻¹⁶ Ω m² along b, 33.4 along a and 34.6 along c, with a harmonic mean of 22.3.", "The remaining notes are on the crystal's structure and ground state.", "Learned potentials relaxed some other structures of this formula and put them higher, and DFT didn't calculate them, so one may still be lower."]}, "run_times": {"this_property": ["r²SCAN single point with band energies, 7 runs (16 atoms, 168 k-points): from 21 s (bands at 54 k-points) to 63 s (bands at 825 k-points) on 16 vCPUs (Intel Xeon), summing to 4.7 min.", "BoltzTraP2, band interpolation and Boltzmann transport, 4 runs (16 atoms): from 3 s (6 bands, 54 irreducible k-points) to 5 s (7 bands, 825 irreducible k-points) on 4 vCPUs (AMD EPYC), summing to 14 s.", "Together these used 76 vCPU-minutes."]}}